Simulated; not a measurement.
{"reaction": "RhF6 + GeH3 → RhF5 + GeH3F", "what": "Abstraction in the gas: GeH3 takes F from Rh.", "about": "One reaction of two uncharged molecules in the gas. The first is a precursor for atomic layer or chemical vapour deposition, a fragment of one or the product of its earlier exchanges, and the other a co-reactant, etchant, by-product or radical that it may meet. Such reactions run where doses overlap, and are only analogues of those on a surface. The reaction was listed by rule, so the same pair may react faster in another way, and its molecules may never have been made. Each is taken as a monomer, though some, such as BH3 and many of Al's, dimerise. Formulas show which atoms are joined, and no multiple bonds.", "method": {"program": "PySCF 2.15.1, in Gaussian basis sets with density fitting. Elements beyond Kr have scalar-relativistic core potentials, and lighter ones no relativity.", "search": "The learned potential OrbMol-v2 searched each molecule's shapes, conformers and spins. It sought the path from random guesses with the bonds half made, and by drawing the free molecules together, and followed each saddle down on both sides. Isomers of one complex are taken to interconvert freely.", "structures": "The lowest few forms of each molecule and the lowest path's saddles were relaxed in ωB97X-D3(BJ), in def2-TZVP with def2-SVP on C and H. So were that path's intermediates, and the reactants' complex and the deepest one where the potential binds them by over 34 kJ/mol, in one whole spin. That functional also gave the harmonic vibrations (by finite differences), the dipoles, the Mayer bond orders and the Hirshfeld charges, whose free atoms are spherical, spin-restricted Hartree–Fock ones.", "energies": "Single points on those structures in def2-TZVPD, with no counterpoise correction. ωB97M-V is the main method, and each molecule has the spin that is lowest in it. Open shells are unrestricted, and so is a singlet saddle, pair's complex or molecule with a partly filled d shell, where ωB97X-D3(BJ) finds that lower. Those states were tested for stability only in that functional, from which the others start. The d⁰ molecules of Cr, Ru and Os were tested too, unless a doubt says otherwise, but are taken as open shells only where all four functionals prefer that by 8 kJ/mol or more, since exact exchange favours it. Other singlet molecules are restricted and untested. r²SCAN has no exact exchange, and usually puts barriers too low. Spin–orbit coupling is left out, but for the levels of free O, OH and halogen atoms, which are from separate first-order PBE0 runs in our DFT code.", "CCSD(T)": "On restricted Hartree–Fock orbitals with a frozen core, in def2-TZVPP, plus MP2's change on going to def2-QZVPP. It isn't extrapolated to a complete basis. Transition metals' outer s and p shells, and the d shells of Ga to Br and In to I, are correlated in these valence bases with no counterpoise correction, which overbinds their saddles and complexes (by up to 26 kJ/mol, or 39%, in a few tests in MP2).", "thermal_terms": "Ideal gases at 1 bar, of rigid rotors with unscaled harmonic vibrations, each in one conformer. The entropy of modes under about 100 cm⁻¹ is damped by Grimme's formula. All the methods share these terms.", "rates": "Transition-state theory from the free reactants over each saddle, with Eckart's tunnelling. That is in series with their meeting, as hard spheres 5 Å across, and with the products' parting, by detailed balance with such a meeting (or for a single product, with its falling apart at kT/h). They're forward rates, in the limit of high pressure, with any complex in a steady state. An error of 10 kJ/mol changes one eightfold at 300 °C. The shared entropies' error can be tenfold too, and isn't in the spread."}, "known_errors": ["Against measurements on small molecules, ωB97M-V missed three of our five marks. Its reaction enthalpies are off by 7 kJ/mol on average (8%) in 27 cases with no transition metal, which passed, and by 20 (24%) in 14 with one, which missed. Its 16 rates of abstraction are off threefold on average, which passed. Its 12 other rates are off twentyfold, and their changes between like cases by 106%, which missed. The worst are its only two of transition metals: Ti(NMe2)4 with NH3 is ten million times too slow, for no known reason, and Fe(CO)4 with H2, which changes spin, 20,000 times too fast. Its 20 activation energies are off by 7 kJ/mol (42%), which missed. In that order CCSD(T), which lacks that Ti case, is off by 6%, 16%, elevenfold, eightfold and 21%. Four more cases have no calculated rate. Nearly all the rates are of silanes and germanes, and none is of Mo, W, Ru, Rh or Ir, nor of an exchange between centres, a silylation, an addition to an oxo or a transfer of O.", "In 47 random cases with a rate, most of them small, a separate search from other random starts gave one over ten times higher in 1 (2%), by 300,000 times, and over ten times lower in 2.", "DFT refines only the potential's lowest saddle for a stage, unless that fails. "], "molecules": {"RhF6": {"spin": "quartet", "reacting_bonds": ["Rh–F 1.81 Å, order 0.90"], "charges_e": ["Rh +1.05"], "dipole_D": 0.0, "symmetry_number": 24}, "GeH3": {"spin": "doublet", "dipole_D": 0.02, "symmetry_number": 3}, "RhF5": {"spin": "triplet", "other_spins_over_it_kJ_mol": {"singlet, as one determinant that mixes spins (⟨S²⟩ is 1.00 in ωB97M-V), so the pure spin's gap can be twice this": {"ωB97M-V": 26.6, "PW6B95-D3(BJ)": 23.0, "PBE0-D3(BJ)": 24.0, "r²SCAN-D4": 24.8}}, "charges_e": ["Rh +0.99"], "dipole_D": 1.13, "symmetry_number": 2}, "GeH3F": {"spin": "singlet", "reacting_bonds": ["Ge–F 1.75 Å, order 0.92"], "charges_e": ["Ge +0.41"], "dipole_D": 2.18, "symmetry_number": 3}}, "reaction_enthalpy_at_298_K_kJ_mol": {"ωB97M-V": -379.6, "PW6B95-D3(BJ)": -356.3, "PBE0-D3(BJ)": -332.5, "r²SCAN-D4": -254.3, "CCSD(T)": -362.8, "range": "125.3 kJ/mol, 37% of their mean size", "signs": "agree"}, "of_which_zero_point_kJ_mol": 5.5, "reaction_entropy_at_298_K_J_mol_K": 27.8, "ωB97M-V_reaction_free_energy_at_1_bar_kJ_mol": {"100 °C": -389.9, "200 °C": -392.4, "300 °C": -394.9, "400 °C": -397.3}, "paths": [{"whole_spin": "triplet", "tries": 72, "path": "The lowest found. A lower one may exist.", "stages": [{"no_barrier": "On the potential the free reactants can fall together into the products' complex with no barrier. ωB97X-D3(BJ) single points at 17 places on that approach, from -386 to -512 kJ/mol over those molecules in their lowest spins, show none over 4 kJ/mol, though one between two of them wouldn't show, and that functional and basis tend to bind more than ωB97M-V does."}], "lowest_complexes_found": [{"what": "the products' complex", "enthalpy_over_the_free_reactants_at_298_K_kJ_mol": {"ωB97M-V": -501.5, "PW6B95-D3(BJ)": -471.6, "PBE0-D3(BJ)": -444.3, "r²SCAN-D4": -377.6, "range": "123.9 kJ/mol, 28% of their mean size", "signs": "agree"}, "entropy_at_298_K_J_mol_K": -133.5, "parting": ["Rh–F 2.06 Å, order 0.33"], "forming": ["Ge–F 1.84 Å, order 0.59"], "charge_on_the_first_reactants_atoms_e": -0.38, "spin_on_them": 2.0}]}], "rates": {"no_saddle": "The methods enter only by the reaction's free energy, so their agreement says nothing of the rate's error.", "°C": [100, 200, 300, 400], "log10_rate_constant_cm3_per_molecule_and_s": {"hard spheres": [-9.5, -9.5, -9.4, -9.4]}, "ωB97M-V_log10_chance_per_collision": [0.0, 0.0, 0.0, 0.0], "ωB97M-V_limited_at_300_°C_by": "the reactants' meeting, so this is only a ceiling, and the need to line up can make the real rate far lower"}, "doubts": ["Some of these results are doubtful; see the notes after them."], "notes_on_the_results": {"doubts": ["At 100 °C and 1 bar a complex's free energy in ωB97M-V is 61 kJ/mol under both the free reactants' and the products'. So once collisions have cooled it the pair can be held there, and the products may come far more slowly than this rate, which counts only free reactants."]}, "run_times": ["search over shapes, conformers and spins, with the learned potential OrbMol-v2, 4 runs (4 to 7 atoms): 11 to 36 s each on 4 vCPUs (Intel Xeon).", "ωB97X-D3(BJ) relaxations and vibrations, and single points in four functionals, in PySCF, 2 runs (6 to 7 atoms): 3,506 to 8,030 s each on 16 vCPUs (AMD EPYC, Intel Xeon).", "ωB97X-D3(BJ) relaxations and vibrations, and single points in four functionals, in PySCF, 2 runs (4 to 5 atoms): 32 to 65 s each on 4 vCPUs (AMD EPYC, Intel Xeon).", "search for a reaction's path, with the learned potential OrbMol-v2 (11 atoms): 197 s on 16 vCPUs (AMD EPYC).", "ωB97X-D3(BJ) single points along a path, in PySCF (11 atoms): 3,817 s on 8 vCPUs (AMD EPYC).", "ωB97X-D3(BJ) relaxation of a complex, its vibrations, and single points in four functionals, in PySCF (11 atoms): 2,554 s on 8 vCPUs (AMD EPYC).", "CCSD(T) in a triple-zeta basis, and MP2 in that and a quadruple-zeta one, in PySCF, 2 runs (6 to 7 atoms): 3,492 to 4,445 s each on 16 vCPUs (AMD EPYC).", "CCSD(T) in a triple-zeta basis, and MP2 in that and a quadruple-zeta one, in PySCF, 2 runs (4 to 5 atoms): 47 to 65 s each on 4 vCPUs (AMD EPYC, Intel Xeon)."]}